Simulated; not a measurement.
{"series": "Adsorption of OHx on hydroxylated monoclinic HfO₂(-111), with 2.3 terminal OH and 2.3 bridging OH per nm², beyond DFT", "what_changes": "the number of H", "about": "These values are gathered from the members' own records, and the series may have further members that aren't given here. A pair of members is compared in the methods that have both. The methods disagree on it if two put it in opposite orders, each by more than any stated margin, and it's otherwise too close to tell if one is within that margin. Signs are counted likewise. A percentage is null where the mean size is within the margin. Agreement between methods doesn't show that they're right.", "quantities": [{"quantity": "adsorption energy, in eV", "methods_and_checks": ["Plane-wave PAW DFT, with one adsorbate in a periodic slab's cell. A learned potential proposed the poses, r²SCAN+rVV10 relaxed the best, and the other functionals took its lowest structure, which they relaxed again on metals and left as it was elsewhere, so another form may be lower in them. Each value is for the lowest structure found in which the adsorbate stays whole, counted from the clean slab and the free adsorbate, and is negative for binding. A member that reacted in every start, or in effect in its lowest structure, is missing. Reactions weren't searched for and no barrier was calculated, so a member with no remark on a lower product may be only metastable too. Members can also differ in their cell, as each one's coverage shows, and unlike surfaces in their slab's thickness and in how fully they're ended. The methods beyond DFT are single points on r²SCAN+rVV10's structures. The RPA takes the whole slab and PBEsol's orbitals, and rSE adds renormalised single excitations. A CCSD(T)-corrected value is RPA+rSE's on the slab, or failing that r²SCAN+rVV10's, plus CCSD(T)'s difference from it on a capped cluster."], "members": [{"member": "O", "note": "0.8 per nm²; O bonded to the surface's Hf at 2.12 Å; in r²SCAN+rVV10 its class is unchecked against measurements; in RPA+rSE its class is unchecked against measurements", "RPA+rSE": -2.46, "RPA": -2.17, "r²SCAN+rVV10": -2.61, "rev-vdW-DF2": -2.84, "RPBE-D3": -2.34, "HSE06-D3": -2.37, "ωB97M-V": -2.41}, {"member": "H2O", "note": "0.8 per nm²; O bonded to the surface's Hf at 2.29 Å, hydrogen-bonded; in r²SCAN+rVV10 its class is unchecked against measurements; in RPA+rSE its class is unchecked against measurements", "RPA+rSE": -1.36, "RPA": -1.24, "r²SCAN+rVV10": -1.4, "rev-vdW-DF2": -1.23, "RPBE-D3": -1.11, "HSE06-D3": -1.31, "ωB97M-V": -1.38}], "agreement": {"margin": 0.05, "all methods": {"on_each_member's_sign": {"agree": 2, "disagree": 0}, "on_each_pair's_order": {"agree": 1, "disagree": 0}}, "RPA against RPA+rSE": {"on_each_member's_sign": {"agree": 2, "disagree": 0}, "on_each_pair's_order": {"agree": 1, "disagree": 0}, "mean_difference": 0.205, "mean_absolute_difference_as_percent_of_the_mean_size": 10.7, "mean_absolute_difference_in_changes_between_members_as_percent_of_their_mean_size": 15.5}, "r²SCAN+rVV10 against RPA+rSE": {"on_each_member's_sign": {"agree": 2, "disagree": 0}, "on_each_pair's_order": {"agree": 1, "disagree": 0}, "mean_difference": -0.095, "mean_absolute_difference_as_percent_of_the_mean_size": 5.0, "mean_absolute_difference_in_changes_between_members_as_percent_of_their_mean_size": 10.0}, "rev-vdW-DF2 against RPA+rSE": {"on_each_member's_sign": {"agree": 2, "disagree": 0}, "on_each_pair's_order": {"agree": 1, "disagree": 0}, "mean_difference": -0.125, "mean_absolute_difference_as_percent_of_the_mean_size": 13.4, "mean_absolute_difference_in_changes_between_members_as_percent_of_their_mean_size": 46.4}, "RPBE-D3 against RPA+rSE": {"on_each_member's_sign": {"agree": 2, "disagree": 0}, "on_each_pair's_order": {"agree": 1, "disagree": 0}, "mean_difference": 0.185, "mean_absolute_difference_as_percent_of_the_mean_size": 9.7, "mean_absolute_difference_in_changes_between_members_as_percent_of_their_mean_size": 11.8}, "HSE06-D3 against RPA+rSE": {"on_each_member's_sign": {"agree": 2, "disagree": 0}, "on_each_pair's_order": {"agree": 1, "disagree": 0}, "mean_difference": 0.07, "mean_absolute_difference_as_percent_of_the_mean_size": 3.7, "mean_absolute_difference_in_changes_between_members_as_percent_of_their_mean_size": 3.6}, "ωB97M-V against RPA+rSE": {"on_each_member's_sign": {"agree": 2, "disagree": 0}, "on_each_pair's_order": {"agree": 1, "disagree": 0}, "mean_difference": 0.015, "mean_absolute_difference_as_percent_of_the_mean_size": 1.8, "mean_absolute_difference_in_changes_between_members_as_percent_of_their_mean_size": 6.4}}}]}